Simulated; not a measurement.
{"series": "Adsorption of the compounds MI4 on Si(100)-(2×1), with one Cl on each dimer atom", "what_changes": "the central atom M", "about": "These values are gathered from the members' own records, and the series may have further members that aren't given here. A pair of members is compared in the methods that have both. The methods disagree on it if two put it in opposite orders, each by more than any stated margin, and it's otherwise too close to tell if one is within that margin. Signs are counted likewise. A percentage is null where the mean size is within the margin. Agreement between methods doesn't show that they're right.", "quantities": [{"quantity": "adsorption energy, in eV", "methods_and_checks": ["Plane-wave PAW DFT, with one adsorbate in a periodic slab's cell. A learned potential proposed the poses, r²SCAN+rVV10 relaxed the best, and the other functionals took its lowest structure, which they relaxed again on metals and left as it was elsewhere, so another form may be lower in them. Each value is for the lowest structure found in which the adsorbate stays whole, counted from the clean slab and the free adsorbate, and is negative for binding. A member that reacted in every start, or in effect in its lowest structure, is missing. Reactions weren't searched for and no barrier was calculated, so a member with no remark on a lower product may be only metastable too. Members can also differ in their cell, as each one's coverage shows, and unlike surfaces in their slab's thickness and in how fully they're ended."], "members": [{"member": "SiI4", "note": "0.8 per nm²; no bond to the surface; its class is unchecked against measurements", "r²SCAN+rVV10": -0.42, "rev-vdW-DF2": -0.38, "RPBE-D3": -0.39, "HSE06-D3": -0.6, "ωB97M-V": -0.5}, {"member": "TiI4", "note": "0.8 per nm²; no bond to the surface; the search also met a lower product of a reaction, at -0.55 eV in r²SCAN+rVV10; its class is unchecked against measurements", "r²SCAN+rVV10": -0.42, "rev-vdW-DF2": -0.38, "RPBE-D3": -0.41, "HSE06-D3": -0.63, "ωB97M-V": -0.51}, {"member": "HfI4", "note": "0.8 per nm²; no bond to the surface; the search also met a lower product of a reaction, at -0.61 eV in r²SCAN+rVV10; its class is unchecked against measurements", "r²SCAN+rVV10": -0.43, "rev-vdW-DF2": -0.39, "RPBE-D3": -0.42, "HSE06-D3": -0.65, "ωB97M-V": -0.52}], "agreement": {"margin": 0.05, "all methods": {"on_each_member's_sign": {"agree": 3, "disagree": 0}, "on_each_pair's_order": {"agree": 0, "disagree": 0, "too_close_to_tell": 3}}, "rev-vdW-DF2 against r²SCAN+rVV10": {"on_each_member's_sign": {"agree": 3, "disagree": 0}, "on_each_pair's_order": {"agree": 0, "disagree": 0, "too_close_to_tell": 3}, "mean_difference": 0.04, "mean_absolute_difference_as_percent_of_the_mean_size": 9.4, "mean_absolute_difference_in_changes_between_members_as_percent_of_their_mean_size": null}, "RPBE-D3 against r²SCAN+rVV10": {"on_each_member's_sign": {"agree": 3, "disagree": 0}, "on_each_pair's_order": {"agree": 0, "disagree": 0, "too_close_to_tell": 3}, "mean_difference": 0.0167, "mean_absolute_difference_as_percent_of_the_mean_size": 3.9, "mean_absolute_difference_in_changes_between_members_as_percent_of_their_mean_size": null}, "HSE06-D3 against r²SCAN+rVV10": {"on_each_member's_sign": {"agree": 3, "disagree": 0}, "on_each_pair's_order": {"agree": 0, "disagree": 0, "too_close_to_tell": 3}, "mean_difference": -0.203, "mean_absolute_difference_as_percent_of_the_mean_size": 48.0, "mean_absolute_difference_in_changes_between_members_as_percent_of_their_mean_size": null}, "ωB97M-V against r²SCAN+rVV10": {"on_each_member's_sign": {"agree": 3, "disagree": 0}, "on_each_pair's_order": {"agree": 0, "disagree": 0, "too_close_to_tell": 3}, "mean_difference": -0.0867, "mean_absolute_difference_as_percent_of_the_mean_size": 20.5, "mean_absolute_difference_in_changes_between_members_as_percent_of_their_mean_size": null}}}]}